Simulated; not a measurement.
{"series": "Paramagnetic Os on a cation's site, where that cation's formal charge and the defect's charge add to +4, with S = 1", "what_changes": "the host or the site, and with them perhaps the atom that holds the spin", "about": "These values are gathered from the members' own records, and the series may have further members that aren't given here. A pair of members is compared in the methods that have both. The methods disagree on it if two put it in opposite orders, each by more than any stated margin, and it's otherwise too close to tell if one is within that margin. Signs are counted likewise. A percentage is null where the mean size is within the margin. Agreement between methods doesn't show that they're right.", "quantities": [{"quantity": "the isotropic hyperfine coupling of ¹⁸⁹Os, in MHz", "methods_and_checks": ["These are calculated by DFT in VASP, in HSE06, a dielectric-dependent PBE0, r²SCAN and PBEsol, all at HSE06's static structure, with no spin–orbit coupling. Even in the hybrids, a small isotropic part can be off by tens of per cent or more for that reason, as each record's tests on radicals show. Each cell has one k-point. For the same spin density a coupling goes as 1/S. Against measured couplings, HSE06's median error in size was 7% for nuclei other than transition-metal guests' own, which passed our check, and 39% for those, which missed it: d³ and d⁵ ions were too small, and the d⁷ and d⁸ ions of Co, Ni and Cu too large."], "members": [{"member": "Os_Al(+1) in α-Al₂O₃", "note": "the PAW file's error in its metal's a is large; perhaps not the lowest state", "HSE06": -333.0, "DD-PBE0": -404.0, "PBEsol": -212.0}, {"member": "Os_Ga(+1) in β-Ga₂O₃", "note": "on site 2 of Ga's 2 kinds (6 O at a mean 2.00 Å in the crystal); the PAW file's error in its metal's a is large", "HSE06": -343.0, "DD-PBE0": -389.0, "PBEsol": -216.0}, {"member": "Os_Ge(0) in rutile GeO₂", "note": "the PAW file's error in its metal's a is large", "HSE06": -365.0, "DD-PBE0": -400.0, "PBEsol": -234.0}, {"member": "Os_Hf(0) in monoclinic HfO₂", "note": "the PAW file's error in its metal's a is large", "HSE06": -300.0, "DD-PBE0": -323.0, "PBEsol": -170.0}, {"member": "Os_In(+1) in bixbyite In₂O₃", "note": "on site 1 of In's 2 kinds (6 O at a mean 2.18 Å in the crystal); the PAW file's error in its metal's a is large", "HSE06": -332.0, "DD-PBE0": -365.0, "PBEsol": -235.0}, {"member": "Os_Mg(+2) in rock-salt MgO", "note": "the PAW file's error in its metal's a is large", "HSE06": -331.0, "DD-PBE0": -407.0, "PBEsol": -214.0}, {"member": "Os_Sn(0) in rutile SnO₂", "note": "the PAW file's error in its metal's a is large", "HSE06": -362.0, "DD-PBE0": -398.0, "PBEsol": -231.0}, {"member": "Os_Ti(0) in rutile TiO₂", "note": "the PAW file's error in its metal's a is large", "HSE06": -351.0, "DD-PBE0": -328.0, "PBEsol": -211.0}, {"member": "Os_Ti(0) in tetragonal SrTiO₃", "note": "its own record has a further note; the PAW file's error in its metal's a is large", "HSE06": -332.0, "DD-PBE0": -326.0, "PBEsol": -197.0}, {"member": "Os_Zr(0) in monoclinic ZrO₂", "note": "a small coupling of Zr is rough; the PAW file's error in its metal's a is large", "HSE06": -317.0, "DD-PBE0": -333.0, "PBEsol": -184.0}], "agreement": {"margin": 1.0, "all methods": {"on_each_member's_sign": {"agree": 10, "disagree": 0}, "on_each_pair's_order": {"agree": 24, "disagree": 17, "too_close_to_tell": 4}}, "DD-PBE0 against HSE06": {"on_each_member's_sign": {"agree": 10, "disagree": 0}, "on_each_pair's_order": {"agree": 27, "disagree": 13, "too_close_to_tell": 5}, "mean_difference": -30.7, "mean_absolute_difference_as_percent_of_the_mean_size": 10.8, "mean_absolute_difference_in_changes_between_members_as_percent_of_their_mean_size": 156.8}, "PBEsol against HSE06": {"on_each_member's_sign": {"agree": 10, "disagree": 0}, "on_each_pair's_order": {"agree": 32, "disagree": 6, "too_close_to_tell": 7}, "mean_difference": 126.0, "mean_absolute_difference_as_percent_of_the_mean_size": 37.5, "mean_absolute_difference_in_changes_between_members_as_percent_of_their_mean_size": 56.7}}}, {"quantity": "the net spin in the space that is nearer to the guest than to any other atom, in electrons", "methods_and_checks": ["These are calculated by DFT in VASP, in HSE06, a dielectric-dependent PBE0, r²SCAN and PBEsol, all at HSE06's static structure, with no spin–orbit coupling. Even in the hybrids, a small isotropic part can be off by tens of per cent or more for that reason, as each record's tests on radicals show. Each cell has one k-point. For the same spin density a coupling goes as 1/S. Against measured couplings, HSE06's median error in size was 7% for nuclei other than transition-metal guests' own, which passed our check, and 39% for those, which missed it: d³ and d⁵ ions were too small, and the d⁷ and d⁸ ions of Co, Ni and Cu too large."], "members": [{"member": "Os_Al(+1) in α-Al₂O₃", "note": "the PAW file's error in its metal's a is large; perhaps not the lowest state", "HSE06": 1.494, "DD-PBE0": 1.519, "r²SCAN": 1.44, "PBEsol": 1.367}, {"member": "Os_Ga(+1) in β-Ga₂O₃", "note": "on site 2 of Ga's 2 kinds (6 O at a mean 2.00 Å in the crystal); the PAW file's error in its metal's a is large", "HSE06": 1.503, "DD-PBE0": 1.509, "r²SCAN": 1.442, "PBEsol": 1.359}, {"member": "Os_Ge(0) in rutile GeO₂", "note": "the PAW file's error in its metal's a is large", "HSE06": 1.447, "DD-PBE0": 1.448, "r²SCAN": 1.385, "PBEsol": 1.298}, {"member": "Os_Hf(0) in monoclinic HfO₂", "note": "the PAW file's error in its metal's a is large", "HSE06": 1.532, "DD-PBE0": 1.52, "r²SCAN": 1.469, "PBEsol": 1.395}, {"member": "Os_In(+1) in bixbyite In₂O₃", "note": "on site 1 of In's 2 kinds (6 O at a mean 2.18 Å in the crystal); the PAW file's error in its metal's a is large", "HSE06": 1.548, "DD-PBE0": 1.541, "r²SCAN": 1.488, "PBEsol": 1.499}, {"member": "Os_Mg(+2) in rock-salt MgO", "note": "the PAW file's error in its metal's a is large", "HSE06": 1.482, "DD-PBE0": 1.515, "r²SCAN": 1.422, "PBEsol": 1.345}, {"member": "Os_Sn(0) in rutile SnO₂", "note": "the PAW file's error in its metal's a is large", "HSE06": 1.504, "DD-PBE0": 1.501, "r²SCAN": 1.44, "PBEsol": 1.349}, {"member": "Os_Ti(0) in rutile TiO₂", "note": "the PAW file's error in its metal's a is large", "HSE06": 1.438, "DD-PBE0": 1.371, "r²SCAN": 1.352, "PBEsol": 1.215}, {"member": "Os_Ti(0) in tetragonal SrTiO₃", "note": "its own record has a further note; the PAW file's error in its metal's a is large", "HSE06": 1.373, "DD-PBE0": 1.331, "r²SCAN": 1.291, "PBEsol": 1.142}, {"member": "Os_Zr(0) in monoclinic ZrO₂", "note": "a small coupling of Zr is rough; the PAW file's error in its metal's a is large", "HSE06": 1.526, "DD-PBE0": 1.508, "r²SCAN": 1.464, "PBEsol": 1.386}], "agreement": {"margin": 0.02, "all methods": {"on_each_member's_sign": {"agree": 10, "disagree": 0}, "on_each_pair's_order": {"agree": 28, "disagree": 0, "too_close_to_tell": 17}}, "DD-PBE0 against HSE06": {"on_each_member's_sign": {"agree": 10, "disagree": 0}, "on_each_pair's_order": {"agree": 28, "disagree": 0, "too_close_to_tell": 17}, "mean_difference": -0.0084, "mean_absolute_difference_as_percent_of_the_mean_size": 1.4, "mean_absolute_difference_in_changes_between_members_as_percent_of_their_mean_size": 56.7}, "r²SCAN against HSE06": {"on_each_member's_sign": {"agree": 10, "disagree": 0}, "on_each_pair's_order": {"agree": 36, "disagree": 0, "too_close_to_tell": 9}, "mean_difference": -0.0654, "mean_absolute_difference_as_percent_of_the_mean_size": 4.4, "mean_absolute_difference_in_changes_between_members_as_percent_of_their_mean_size": 17.3}, "PBEsol against HSE06": {"on_each_member's_sign": {"agree": 10, "disagree": 0}, "on_each_pair's_order": {"agree": 35, "disagree": 0, "too_close_to_tell": 10}, "mean_difference": -0.149, "mean_absolute_difference_as_percent_of_the_mean_size": 10.0, "mean_absolute_difference_in_changes_between_members_as_percent_of_their_mean_size": 90.3}}}]}